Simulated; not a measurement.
{"material": "I4₁md NbAs(001) on P-3m1 SrMg₂N₂(10-11)", "family": "metals on semiconductors and insulators", "design": {"substrate": "SrMg2N2", "film": "NbAs", "fit": 1}, "method": "One abrupt interface between two stoichiometric slabs in vacuum, at 0 K, with the film strained to the substrate. The bulk runs that line the slabs up are on that build too, but HSE06's edges are from an earlier one, and keep the places that they have there against the middle of r²SCAN+rVV10's gap. Indices are on the axes of each space group's standard setting. Each crystal was relaxed beforehand in r²SCAN+rVV10 in VASP. The learned potential PET-MAD ranked its faces and endings, and with D3 chose the arrangement, and but for magnetic metals and some other magnets set the film's thinning and inner displacements and each slab's far face, which DFT holds as they are. On earlier builds of our DFT code (PAW, 480 eV, dipole correction), r²SCAN+rVV10 first relaxed up to 6 Å on each side of the interface, and the same atoms of each slab alone, for up to three pairs of endings. The reported pair is the one that then had the highest work of separation less the cost of its two cuts, which is the potential's less what the bare slabs gain in DFT. The (001) of NbAs is cut with its metal outermost. Wherever its bare slab's outer plane isn't yet wholly of As, the method starts that slab again with its outer bilayer slid and turned over, so that each Nb lies over an atom of As in the next bilayer, and each As over one of Nb. The film is then joined to the substrate again. PET-MAD, with D3, tries 48 placings of the two relaxed slabs as rigid bodies, and r²SCAN+rVV10 relaxes the best. That cell ends 0.47 J/m² below the first, so it's reported, and its positions from the learned potential are that placing's. In the reported joined cell, NbAs's outer plane is wholly of As. The other bare slab is the search's own, and may not be its lowest. Band edges are those of the unstrained bulk crystals in HSE06, plus any spin–orbit shift, lined up by the atoms' potentials in each slab's middle, and followed to the interface along any field there. The spin–orbit shifts of SrMg₂N₂ are from r²SCAN in VASP.", "check_against_measurements": {"summary": "The barriers were compared with published measurements on 249 pairs, whatever face was measured and with a pair's two barriers related by its measured gap, and were 0.45 eV off for electrons and 0.53 for holes (root mean square), with the largest misses on wide gaps. Their differences between two substrates under one metal beat predicting none, though for electrons only narrowly without the gaps of over 5 eV, but those between two metals on one substrate didn't: they were 0.44 eV off against 0.38, though 70% of those measured at 0.2 eV or more had the right sign. The works were compared with those of 62 pairs, mostly from liquid drops on ceramics or glass and then raised by 28% (the median by which the solid metals' calculated surface energies exceed their liquids' measured surface tensions), and were 0.76 J/m² too high on average, most of all on nitrides, SiC and diamond, and their differences were worse than predicting none (1.04 against 0.54 J/m²). The dipole is unchecked. Where two metals' barriers were calculated to differ by 0.65 eV or more, the measured difference was typically a third of that, so a ranking of metals is the calculation's, and may not hold in real contacts. The 25 electron barriers that were calculated at 0.6 eV or less, with 1.5 eV or more for holes, were 0.5 eV too low on average. About a fifth of the library was added after this comparison: most of its magnets, ordered alloys and semimetals, every crystal of over 24 atoms, and those with Pr, Nd or a noble gas. Eleven electron barriers with those metals, seven of them Cr's, were then 0.77 eV off, or 0.43 without Cr on BN, which was 2.2 eV too low. Three more were stopped unfinished.", "properties": {"electron barrier": {"bar": "missed, with an error in a change of substrate of 0.63 eV, against a bar of 0.40 and 1.31 for predicting no change", "least_change_taken_as_resolved": "0.65 eV"}, "hole barrier": {"bar": "missed, with an error in a change of substrate of 0.80 eV, against a bar of 0.40 and 1.71 for predicting no change", "least_change_taken_as_resolved": "0.8 eV"}}, "failed": {"a barrier's change between two metals on one substrate": "an error of 0.44 eV, against a bar of 0.40 and 0.38 for predicting no change", "work of separation": "an error in a change of 1.04 J/m², against a bar of 0.45 and 0.54 for predicting no change"}}, "known_limit": "Against measurements of liquid metals on crystals with a gap, this method's works of separation did worse than predicting no change. They are those of ideal, clean faces, and can be many times the measured ones, above all on diamond, SiC and nitrides.", "warnings": ["Nothing tests how far the two crystals would react in time, or whether this interface could be grown. Other faces, endings or oxygen contents can give very different values."], "caution": "Some of these results are doubtful; see the notes after them.", "substrate": {"formula": "SrMg2N2", "space_group": "P-3m1", "lattice_lengths_A": [3.603, 3.603, 6.334], "face": "(10-11)", "cells_in_the_ending": 1, "outer_planes_before_relaxing": "Mg, SrN₂ at 0.8 Å, Mg at 1.7 Å, Mg at 2.8 Å", "on_the_relaxed_bare_face": "each element's outermost atom lies at a depth of 0.0 Å for Mg, 0.5 Å for Sr and 0.5 Å for N", "hse06_gap_eV": 2.95, "r2scan_rvv10_gap_without_spin_orbit_coupling_eV": 2.43, "spin_orbit_coupling_included": true, "bare_ionisation_energy_eV": 3.58, "bare_electron_affinity_eV": 0.63}, "film": {"formula": "NbAs", "space_group": "I4_1md", "lattice_lengths_A": [3.454, 3.454, 11.718], "face": "(001)", "cells_in_the_ending": 1, "outer_planes_before_relaxing": "Nb, As at 1.0 Å, Nb at 2.9 Å", "on_the_relaxed_bare_face": "each element's outermost atom lies at a depth of 0.0 Å for As and 0.9 Å for Nb", "note": "The lattice lengths are the unstrained crystal's, and the bare levels the strained film's.", "bare_work_function_eV": 4.56}, "fit": "4 cells of NbAs(001) on 2 of SrMg₂N₂(10-11), with [010] along [1-210], in 50.9 Å² and 102 atoms; the film is strained by +4.3% and +2.2% in the plane and −2.7% along its normal", "values": {"electron_barrier_eV": 2.4, "hole_barrier_eV": 0.55, "work_of_separation_J_per_m2": 0.72, "shortest_distance_across_A": 2.8, "interface_dipole_eV": 1.54}, "standard_errors": {"electron_barrier_eV": 0.2, "hole_barrier_eV": 0.2, "interface_dipole_eV": 0.2}, "definitions": {"electron_barrier_eV": "The substrate's conduction edge less the Fermi level.", "hole_barrier_eV": "The Fermi level less the substrate's valence edge.", "work_of_separation_J_per_m2": "The energy to part the interface into two relaxed slabs, with the film still strained.", "shortest_distance_across_A": "The shortest distance between an atom of the substrate and one of the film.", "interface_dipole_eV": "How far joining raises the film's levels against the substrate's, from where a common vacuum level puts them.", "standard_errors": "Rough allowances for a field in a slab, charge in r²SCAN's bands or a semimetal's gap on the k-mesh. They aren't statistical, and leave out the method's own error."}, "search": ["the learned potential PET-MAD, with D3's dispersion, relaxed 32 placings, and has a work of separation of 2.12 J/m² for the first joined cell, against its own bare slabs", "SrMg₂N₂ ends, before relaxing and in one cell of its face, in Mg, SrN₂ at 0.8 Å, Mg at 1.7 Å, Mg at 2.8 Å", "NbAs ends, before relaxing and in one cell of its face, in Nb, As at 1.0 Å, Nb at 2.9 Å"], "other_endings": [], "bonding": "shortest distance across 2.80 Å (As–Mg, the film's atom first); contacts within 1.17 times their covalent radii and 0.7 Å of both atoms' shortest: As–Mg 3.9 per nm² at 2.80 Å, As–Sr 3.9 per nm² at 3.20–3.21 Å", "structure": {"cell_A": [[3.603, 0.0, 0.0], [0.0, 14.121, 0.0], [0.0, 0.0, 43.2]], "symbols": "Mg N Sr N Mg Mg N Sr N Mg Mg N Sr N Mg Mg N Sr N Mg Mg N Sr N Mg Mg N Sr N Mg Mg N Sr N Mg Mg N Sr N Mg Mg N Sr N Mg Mg N Sr N Mg Mg N Sr N Mg Mg N Sr N Mg Mg N Sr N Mg Mg N Sr N Mg As Nb As Nb As Nb As Nb As Nb As Nb As Nb As Nb As Nb As Nb As Nb As Nb As Nb As Nb As Nb As Nb", "substrate_atoms": 70, "positions_from_the_learned_potential_A": [[3.6, 2.78, 6.6], [1.8, 3.72, 7.11], [0.0, 5.92, 7.07], [3.6, 0.82, 7.52], [1.8, 1.74, 8.2], [1.8, 4.22, 9.19], [3.6, 5.17, 9.88], [3.6, 0.13, 10.07], [1.8, 2.23, 10.25], [3.6, 3.18, 10.89], [0.0, 5.59, 12.02], [1.8, 6.55, 12.71], [1.8, 1.55, 12.86], [0.0, 3.6, 13.0], [1.8, 4.56, 13.69], [1.8, 6.97, 14.82], [1.8, 0.87, 15.51], [0.0, 2.92, 15.65], [1.8, 4.98, 15.8], [0.0, 5.94, 16.49], [1.8, 1.29, 17.62], [0.0, 2.25, 18.31], [1.8, 4.3, 18.45], [0.0, 6.36, 18.6], [0.0, 0.26, 19.28], [0.0, 2.67, 20.42], [1.8, 3.62, 21.06], [3.6, 5.72, 21.24], [0.0, 0.67, 21.44], [1.8, 1.62, 22.11], [1.8, 4.11, 23.11], [3.6, 5.03, 23.79], [0.0, 14.05, 24.23], [1.8, 2.13, 24.19], [3.6, 3.07, 24.68], [1.8, 9.84, 6.6], [3.6, 10.78, 7.11], [1.8, 12.98, 7.07], [1.8, 7.88, 7.52], [3.6, 8.8, 8.2], [3.6, 11.28, 9.19], [1.8, 12.23, 9.88], [1.8, 7.19, 10.07], [3.6, 9.29, 10.25], [1.8, 10.24, 10.89], [1.8, 12.65, 12.02], [0.0, 13.61, 12.71], [0.0, 8.61, 12.86], [1.8, 10.66, 13.0], [0.0, 11.62, 13.69], [0.0, 14.03, 14.82], [0.0, 7.93, 15.51], [1.8, 9.99, 15.65], [0.0, 12.04, 15.8], [1.8, 13.0, 16.49], [0.0, 8.35, 17.62], [1.8, 9.31, 18.31], [0.0, 11.36, 18.45], [1.8, 13.42, 18.6], [1.8, 7.32, 19.28], [1.8, 9.73, 20.42], [3.6, 10.68, 21.06], [1.8, 12.78, 21.24], [1.8, 7.73, 21.44], [3.6, 8.68, 22.11], [3.6, 11.17, 23.11], [1.8, 12.1, 23.79], [1.8, 6.99, 24.23], [3.6, 9.19, 24.19], [1.8, 10.14, 24.68], [2.71, 0.26, 36.6], [0.9, 12.61, 35.71], [0.9, 0.26, 33.73], [2.7, 12.61, 32.79], [0.9, 12.61, 30.9], [2.71, 0.25, 30.01], [2.7, 3.79, 27.27], [0.91, 9.09, 28.21], [2.71, 3.79, 36.6], [0.9, 2.02, 35.71], [0.9, 3.79, 33.73], [2.7, 2.02, 32.79], [0.9, 2.02, 30.9], [2.7, 3.78, 30.01], [2.7, 0.26, 27.27], [0.9, 12.61, 28.21], [2.71, 7.32, 36.6], [0.9, 5.55, 35.71], [0.9, 7.32, 33.73], [2.7, 5.55, 32.79], [0.9, 5.55, 30.9], [2.7, 7.31, 30.01], [2.7, 10.85, 27.27], [0.9, 2.02, 28.21], [2.71, 10.85, 36.6], [0.9, 9.08, 35.71], [0.9, 10.85, 33.73], [2.7, 9.08, 32.79], [0.9, 9.08, 30.9], [2.7, 10.84, 30.01], [2.71, 7.32, 27.27], [0.91, 5.56, 28.21]], "relaxed_positions_A": [[3.6, 2.78, 6.6], [1.8, 3.72, 7.11], [0.0, 5.92, 7.07], [3.6, 0.82, 7.52], [1.8, 1.74, 8.2], [1.8, 4.22, 9.19], [3.6, 5.17, 9.88], [3.6, 0.13, 10.07], [1.8, 2.23, 10.25], [3.6, 3.18, 10.89], [0.0, 5.59, 12.02], [1.8, 6.55, 12.71], [1.8, 1.55, 12.86], [0.0, 3.6, 13.0], [1.8, 4.56, 13.69], [1.8, 6.97, 14.82], [1.8, 0.87, 15.51], [0.0, 2.92, 15.65], [1.8, 4.98, 15.8], [0.0, 5.94, 16.49], [1.8, 1.29, 17.62], [0.0, 2.25, 18.31], [1.8, 4.3, 18.45], [0.0, 6.36, 18.6], [0.0, 0.26, 19.28], [-0.0, 2.66, 20.43], [1.8, 3.62, 21.06], [3.58, 5.73, 21.25], [0.0, 0.67, 21.41], [1.8, 1.6, 22.12], [1.77, 4.08, 23.12], [3.58, 5.03, 23.76], [0.08, 14.03, 24.32], [1.75, 2.15, 24.16], [3.56, 3.08, 24.75], [1.8, 9.84, 6.6], [3.6, 10.78, 7.11], [1.8, 12.98, 7.07], [1.8, 7.88, 7.52], [3.6, 8.8, 8.2], [3.6, 11.28, 9.19], [1.8, 12.23, 9.88], [1.8, 7.19, 10.07], [3.6, 9.29, 10.25], [1.8, 10.24, 10.89], [1.8, 12.65, 12.02], [0.0, 13.61, 12.71], [0.0, 8.61, 12.86], [1.8, 10.66, 13.0], [0.0, 11.62, 13.69], [0.0, 14.03, 14.82], [0.0, 7.93, 15.51], [1.8, 9.99, 15.65], [0.0, 12.04, 15.8], [1.8, 13.0, 16.49], [0.0, 8.35, 17.62], [1.8, 9.31, 18.31], [0.0, 11.36, 18.45], [1.8, 13.42, 18.6], [1.8, 7.32, 19.28], [1.8, 9.72, 20.43], [3.6, 10.68, 21.06], [1.82, 12.79, 21.25], [1.8, 7.73, 21.41], [3.6, 8.66, 22.12], [3.63, 11.14, 23.12], [1.82, 12.09, 23.76], [1.72, 6.97, 24.32], [3.65, 9.21, 24.16], [1.84, 10.14, 24.75], [2.71, 0.24, 36.61], [0.9, 12.6, 35.73], [0.9, 0.24, 33.75], [2.7, 12.6, 32.81], [0.91, 12.59, 30.91], [2.75, 0.23, 30.04], [2.67, 3.8, 27.3], [1.0, 9.11, 28.22], [2.71, 3.77, 36.61], [0.9, 2.01, 35.73], [0.9, 3.77, 33.75], [2.7, 2.0, 32.81], [0.91, 2.0, 30.91], [2.72, 3.76, 30.04], [2.63, 0.26, 27.32], [0.84, 12.63, 28.24], [2.71, 7.3, 36.61], [0.9, 5.54, 35.73], [0.9, 7.3, 33.75], [2.7, 5.53, 32.81], [0.9, 5.53, 30.91], [2.66, 7.29, 30.04], [2.74, 10.86, 27.3], [0.8, 2.05, 28.22], [2.71, 10.83, 36.61], [0.9, 9.07, 35.73], [0.9, 10.83, 33.75], [2.7, 9.06, 32.81], [0.89, 9.06, 30.91], [2.69, 10.82, 30.04], [2.77, 7.32, 27.32], [0.96, 5.56, 28.24]], "largest_force_eV_per_A": 0.07}, "notes_on_the_results": {"warnings": ["The Fermi level has reached r²SCAN's own valence band, whose carriers hold it back, so the barriers are less sure. The edges are read just behind the relaxed atoms.", "The joined cell has rearranged, moving an atom of Nb in NbAs by 2.1 Å, and another search could end elsewhere.", "Alone, the slab of NbAs has rearranged, moving an atom of Nb by 2.1 Å, much as in the joined cell. Its bare levels are that slab's, and the work is measured against it.", "The new slab is one more start, and not a search of the face's reconstructions, and the second joined cell is one more placing. A lower joined cell would have a higher work, and could have another line-up and dipole. The comparison with measurements had each search's own bare slabs and joined cell, so it doesn't test a work that is found this way."]}, "run_times": ["structure search with the learned potential PET-MAD and D3 (102 atoms): 154 s on 16 vCPUs (AMD EPYC).", "r²SCAN+rVV10 potentials and edges of a bulk crystal in our DFT code (5 atoms): 6 s on 16 vCPUs (AMD EPYC).", "HSE06 band edges of a bulk crystal in our DFT code (5 atoms): 9 s on 16 vCPUs (Intel Xeon).", "r²SCAN+rVV10 relaxation of a slab in our DFT code, 3 runs (32 to 102 atoms): 128 to 860 s each on 16 vCPUs (Intel Xeon).", "r²SCAN+rVV10 single point of a slab in our DFT code, 3 runs (32 to 102 atoms): 12 to 252 s each on 16 vCPUs (AMD EPYC, Intel Xeon).", "r²SCAN+rVV10 single point of a slab in our DFT code, 2 runs (102 atoms): 145 to 370 s each on 16 vCPUs (AMD EPYC, Intel Xeon).", "r²SCAN+rVV10 single point of a slab in our DFT code, 3 runs (32 to 70 atoms): 46 to 79 s each on 8 vCPUs (AMD EPYC, Intel Xeon).", "potentials and band edges of a bulk crystal in our DFT code, in r²SCAN+rVV10 (5 atoms): 3 s on 16 vCPUs (AMD EPYC).", "r²SCAN+rVV10 relaxation of a slab in our DFT code (32 atoms): 128 s on 8 vCPUs (Intel Xeon).", "search of a film's placings with the learned potential PET-MAD and D3 (102 atoms): 41 s on 16 vCPUs (Intel Xeon).", "r²SCAN+rVV10 relaxation of a slab in our DFT code (102 atoms): 239 s on 16 vCPUs (AMD EPYC).", "HSE06 band edges of SrMg₂N₂, at listed points and over the zone, in our DFT code (5 atoms): 11 s on 16 vCPUs (AMD EPYC)."]}